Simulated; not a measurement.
{"property": "how strain changes a point defect's energies", "host": "zircon-type HfSiO4", "formula": "HfSiO4", "defect": "Si on a site of Hf", "symbol": "Si_Hf", "method": "Plane-wave PAW DFT, in a supercell of 180 sites with one k-point away from Γ, Gaussian smearing of 0.01 eV and no symmetry, at 0 K and without vibrations, dispersion or spin–orbit coupling. Each charge starts from its own lowest site, structure and spin, which a search of many sites, rebonded shapes and random moves had found in r²SCAN and HSE06, without strain and with an older build. HSE06 relaxed the atoms to 0.005 eV/Å without strain, and to 0.01 at each strain of the series. DD-r²SCAN and r²SCAN each moved the atoms again, without strain. Each method has its own lattice and elastic constants, and its cutoff's middle is 510 eV in HSE06, 570 eV in DD-r²SCAN and 570 eV in r²SCAN. DD-r²SCAN is a dielectric-dependent global hybrid on r²SCAN, whose 26.9% of exact exchange is the inverse of r²SCAN's optical permittivity. Each relaxed cell was searched for lower electronic states, with an open shell's net spin held. A strained one starts from the unstrained structure and magnetic order, so another form may come lower under strain. Dipoles come from the stress less the perfect supercell's, averaged over the defect's own symmetry. Charged formation energies have Kumagai and Oba's correction, with r²SCAN's static permittivity and its slope in the strain. Their dipoles take the band edge's own slope, in place of the program's estimated offset.", "known_error": "Against measurements, and as a share of their mean size, HSE06 missed the volumes of 12 dopants in Si, Ge, GaAs and diamond by 20% on average, the pressure shifts of 16 levels in Si, Ge, GaAs and InP by 19%, and the traceless dipoles of 6 defects in Si and diamond by 26%, with every clear sign right. Most of those levels' shifts are largely the band's own. No other host was checked, and so no oxide or nitride.", "definitions": "Strain and stress are positive in tension. The conventional cell's a lies along x and its b in the plane of x and y, and tensors are listed as xx, yy, zz, yz, xz and xy. The elastic dipole is minus the formation energy's slope in the strain, with the atoms' chemical potentials fixed. The relaxation volume is that energy's slope in the pressure, where 1 Å³ is 6.24 meV/GPa. It's the crystal's change of volume at a fixed number of sites. An atom's listed neighbours are only its nearest, and may leave out bonds that are over about a tenth longer. A charged defect's values depend on where its electrons go, and have the Fermi level tied to the valence band's top unless they name the conduction band. Where a strain splits either edge, dipoles and slopes take its mean, while the series takes the highest valence state and the lowest conduction one. Under biaxial strain the crystal is a film on the named plane with a free face, and under uniaxial stress a bar along the named direction with free sides, both by linear elasticity. Slopes are for the printed orientation under each equivalent plane or direction. The series takes at each sign the one that lowers the energy most, as if the defect could turn. Each charge is oriented and turned by itself, so the difference of two charges' printed slopes needn't be a level's. The values hold only for the printed form and its copies under the host's symmetry. Any form on an unlike site or along an unlike bond wasn't strained, though it can lie close in energy and have slopes of the other sign.", "notes": ["By the search it can also take the charge +1 and +2, at which it wasn't strained.", "All the methods share a supercell and k-point that needn't have the host's symmetry. Where an unpaired electron has nearly equal orbitals to choose from, that can pick one or turn the dipole.", "At a volume change of -1.5% in HSE06, the charge 0 may have changed its form, as an atom moved 0.29 Å and its energy is 17 meV lower than the stresses account for.", "At a biaxial strain of -1% in HSE06, the charge 0 may have changed its form, as an atom moved 0.29 Å and its energy is 26 meV lower than the stresses account for.", "At a biaxial strain of -2% in HSE06, the charge -1 may have changed its form, as an atom moved 0.32 Å.", "At a biaxial strain of +1% in HSE06, the charge -1 may have changed its form, as an atom moved 0.31 Å and its energy is 21 meV lower than the stresses account for.", "At a biaxial strain of +2% in HSE06, the charge -1 may have changed its form, as an atom moved 0.33 Å."], "host_crystal": {"space_group": "I4_1/amd", "a_b_c_Å": {"HSE06": [6.591, 6.591, 5.958], "DD-r²SCAN": [6.552, 6.552, 5.937], "r²SCAN": [6.581, 6.581, 5.971]}, "volume_per_atom_Å3": {"HSE06": 10.78, "DD-r²SCAN": 10.62, "r²SCAN": 10.78}, "bulk_modulus_GPa": {"HSE06": 231, "DD-r²SCAN": 248, "r²SCAN": 235}, "elastic_constants_in_HSE06_GPa": {"C11": 438, "C12": 66, "C13": 155, "C33": 507, "C44": 116, "C66": 53}, "band_gap_eV": {"HSE06": 7.24, "DD-r²SCAN": 8.67, "r²SCAN": 5.99}, "gap_under_pressure_meV_per_GPa": {"HSE06": 24.6, "DD-r²SCAN": 24.3, "r²SCAN": 24.8}, "dipole_to_add_per_unit_charge_for_the_conduction_band_in_HSE06_eV": [5.8, 5.8, 5.3, 0.0, 0.0, 0.0]}, "states": [{"charge": 0, "net_spin_μB": 0, "structure_in_HSE06": {"point_group_within_0.1_Å": "m", "in_words": "One Si has 5 O at 1.74 to 1.88 Å, and lies 0.64 Å from a site of Hf, which in the perfect crystal has 8 neighbours at a mean 2.19 Å. The host's other largest moves are O by 0.34 Å and O by 0.34 Å.", "nearest_atoms_Å": ["Si 0.00 0.00 0.00", "O 0.97 0.00 -1.45", "O -0.19 1.76 0.09", "O -0.19 -1.76 0.09", "O 1.57 0.00 0.89", "O -1.35 0.00 -1.31"]}, "Bader_charges_and_volumes_in_HSE06": "Si +3.28 e and 3.3 Å³; the perfect host's Hf +2.85 e and 9.4 Å³; the perfect host's O -1.54 e and 13.1 Å³; the perfect host's Si +3.30 e and 2.8 Å³", "elastic_dipole_eV": {"HSE06": [-13.4, -19.2, 1.5, 0.0, -5.3, 0.0], "DD-r²SCAN": [-17.1, -20.9, 0.2, 0.0, -4.9, 0.0], "r²SCAN": [-24.4, -19.8, -2.0, 0.0, 0.0, 0.0]}, "relaxation_volume_Å3": {"HSE06": -8.6, "DD-r²SCAN": -9.4, "r²SCAN": -11.9}, "slopes_of_the_formation_energy": {"meV_per_%_of_biaxial_strain": {"(0 0 1)": {"HSE06": 335, "DD-r²SCAN": 381, "r²SCAN": 430}}, "meV_per_%_of_strain_under_uniaxial_stress": {"[1 0 0]": {"HSE06": 129, "DD-r²SCAN": 160, "r²SCAN": 228}, "[0 1 0]": {"HSE06": 190, "DD-r²SCAN": 200, "r²SCAN": 180}}}}, {"charge": -1, "net_spin_μB": 1, "structure_in_HSE06": {"point_group_within_0.04_Å": "1", "in_words": "One Si has 3 O at 1.73 to 1.77 Å, and lies 0.59 Å from a site of Hf, which in the perfect crystal has 8 neighbours at a mean 2.19 Å. The largest moments, in μB, are 0.57 on Si.", "nearest_atoms_Å": ["Si 0.00 0.00 0.00", "O -0.28 -1.71 -0.18", "O 1.61 0.18 0.60", "O 0.71 0.22 -1.61"]}, "Bader_charges_and_volumes_in_HSE06": "Si +2.50 e and 7.2 Å³", "elastic_dipole_eV": {"HSE06": [5.6, 0.8, 6.7, -1.6, -2.5, -1.1], "DD-r²SCAN": [5.6, 0.5, 6.8, -1.8, -2.6, -1.1], "r²SCAN": [5.2, 0.1, 6.7, -1.6, -2.6, -1.0]}, "relaxation_volume_Å3": {"HSE06": 2.7, "DD-r²SCAN": 2.5, "r²SCAN": 2.4}, "relaxation_volume_with_the_Fermi_level_at_the_conduction_band_Å3": {"HSE06": -1.2, "DD-r²SCAN": -1.4, "r²SCAN": -1.5}, "slopes_of_the_formation_energy": {"meV_per_%_of_biaxial_strain": {"(0 0 1)": {"HSE06": -23, "DD-r²SCAN": -20, "r²SCAN": -11}}, "meV_per_%_of_strain_under_uniaxial_stress": {"[1 0 0]": {"HSE06": -36, "DD-r²SCAN": -36, "r²SCAN": -32}, "[0 1 0]": {"HSE06": 14, "DD-r²SCAN": 17, "r²SCAN": 22}}}}, {"charge": -2, "net_spin_μB": 0, "structure_in_HSE06": {"point_group_within_0.1_Å": "1", "in_words": "One Si has 2 O at 1.90 to 1.92 Å and 1 O at 2.08 Å, and lies 0.40 Å from a site of Hf, which in the perfect crystal has 8 neighbours at a mean 2.19 Å.", "nearest_atoms_Å": ["Si 0.00 0.00 0.00", "O 1.84 0.10 0.46", "O -0.14 -1.90 -0.28", "O 0.93 0.15 -1.86"]}, "Bader_charges_and_volumes_in_HSE06": "Si +1.75 e and 10.4 Å³", "elastic_dipole_eV": {"HSE06": [15.1, 14.1, 18.0, -1.4, -1.9, -1.6], "DD-r²SCAN": [16.1, 14.9, 18.8, -1.8, -2.3, -2.1], "r²SCAN": [15.3, 14.3, 18.0, -1.6, -2.0, -1.8]}, "relaxation_volume_Å3": {"HSE06": 10.6, "DD-r²SCAN": 10.5, "r²SCAN": 10.6}, "relaxation_volume_with_the_Fermi_level_at_the_conduction_band_Å3": {"HSE06": 2.7, "DD-r²SCAN": 2.7, "r²SCAN": 2.6}, "slopes_of_the_formation_energy": {"meV_per_%_of_biaxial_strain": {"(0 0 1)": {"HSE06": -182, "DD-r²SCAN": -196, "r²SCAN": -184}}, "meV_per_%_of_strain_under_uniaxial_stress": {"[1 0 0]": {"HSE06": -92, "DD-r²SCAN": -99, "r²SCAN": -92}, "[0 1 0]": {"HSE06": -81, "DD-r²SCAN": -87, "r²SCAN": -82}}}}], "levels": [{"transition": "(0/-1)", "above_the_valence_band_eV": {"HSE06": 5.17, "DD-r²SCAN": 6.06, "r²SCAN": 4.33}, "growth_of_its_distance_from_the_valence_band_meV_per_GPa": {"HSE06": 71, "DD-r²SCAN": 74, "r²SCAN": 90}, "growth_of_its_distance_from_the_conduction_band_meV_per_GPa": {"HSE06": -46, "DD-r²SCAN": -50, "r²SCAN": -65}}, {"transition": "(-1/-2)", "above_the_valence_band_eV": {"HSE06": 5.37, "DD-r²SCAN": 6.57, "r²SCAN": 4.76}, "growth_of_its_distance_from_the_valence_band_meV_per_GPa": {"HSE06": 49, "DD-r²SCAN": 50, "r²SCAN": 51}, "growth_of_its_distance_from_the_conduction_band_meV_per_GPa": {"HSE06": -25, "DD-r²SCAN": -25, "r²SCAN": -26}}], "agreement_of_the_methods": "Each of the defect's volumes and slopes has 3 methods. Of the 18 that aren't close to zero, they agree on every sign, and their range is a median 12% of the largest size. They agree on the order of the charges' volumes.", "series_in_HSE06": {"hydrostatic_pressure": {"volume_change_%": [-1.5, 0.0, 1.5], "pressure_GPa": [3.61, 0.0, -3.33], "band_gap_eV": [7.323, 7.238, 7.152], "charge_0": {"change_in_formation_energy_meV": [-257, 0, 158], "mean_distance_from_Si_to_its_5_nearest_O_Å": [1.847, 1.793, 1.789]}, "charge_-1": {"change_in_formation_energy_meV": [38, 0, -78], "mean_distance_from_Si_to_its_3_nearest_O_Å": [1.762, 1.749, 1.743]}, "charge_-2": {"change_in_formation_energy_meV": [218, 0, -240], "mean_distance_from_Si_to_its_3_nearest_O_Å": [1.982, 1.968, 1.958]}, "(0/-1)_above_the_valence_band_eV": [5.467, 5.173, 4.936], "(-1/-2)_above_the_valence_band_eV": [5.552, 5.372, 5.21]}, "biaxial_strain_on_(0 0 1)": {"strain_%": [-2.0, -1.0, 0.0, 1.0, 2.0], "stress_GPa": [-9.11, -4.33, 0.0, 3.88, 7.31], "volume_change_per_unit_strain": 1.39, "band_gap_eV": [7.374, 7.32, 7.238, 7.15, 7.062], "rise_of_the_valence_top_beyond_its_mean_slope_meV": [-2, 1, 0, 5, 11], "charge_0": {"change_in_formation_energy_meV": [-933, -431, 0, 293, 515], "mean_distance_from_Si_to_its_5_nearest_O_Å": [1.838, 1.845, 1.793, 1.789, 1.789]}, "charge_-1": {"change_in_formation_energy_meV": [-133, -24, 0, -104, -268], "mean_distance_from_Si_to_its_3_nearest_O_Å": [1.827, 1.779, 1.749, 1.797, 1.791]}, "charge_-2": {"change_in_formation_energy_meV": [304, 161, 0, -202, -429], "mean_distance_from_Si_to_its_3_nearest_O_Å": [2.029, 2.01, 1.968, 1.951, 1.943]}, "(0/-1)_above_the_valence_band_eV": [5.972, 5.58, 5.173, 4.776, 4.39], "(-1/-2)_above_the_valence_band_eV": [5.81, 5.558, 5.372, 5.275, 5.211], "notes": ["At -2% and -1%, the two levels of the charge -1 are in reverse order, so it isn't stable at any Fermi level there."]}, "uniaxial_stress_along_[1 0 0]_unless_another_is_named": {"strain_%": [-1.0, 0.0, 1.0], "stress_GPa": [-4.05, 0.0, 3.74], "volume_change_per_unit_strain": 0.66, "band_gap_eV": [7.277, 7.238, 7.197], "charge_0": {"direction": ["[0 1 0]", null, "[1 0 0]"], "change_in_formation_energy_meV": [-198, 0, 95], "mean_distance_from_Si_to_its_5_nearest_O_Å": [1.789, 1.793, 1.787]}, "charge_-1": {"direction": ["[0 1 0]", null, "[1 0 0]"], "change_in_formation_energy_meV": [-40, 0, -51], "mean_distance_from_Si_to_its_3_nearest_O_Å": [1.768, 1.749, 1.745]}, "charge_-2": {"direction": ["[0 1 0]", null, "[1 0 0]"], "change_in_formation_energy_meV": [72, 0, -102], "mean_distance_from_Si_to_its_3_nearest_O_Å": [1.97, 1.968, 1.954]}, "(0/-1)_above_the_valence_band_eV": [5.331, 5.173, 5.026], "(-1/-2)_above_the_valence_band_eV": [5.484, 5.372, 5.322]}}, "run_times": ["HSE06 relaxation and search for lower states of the perfect supercell, in the DFT code (180 atoms): 38 s on one H200.", "HSE06 relaxation and search for lower states, in the DFT code, 5 runs (180 atoms): 38 to 52 s each on one H200.", "HSE06 relaxations and searches for lower states under strain of the perfect supercell, in the DFT code, 4 runs (180 atoms): 69 to 143 s each on one H200.", "HSE06 relaxations and searches for lower states under strain, in the DFT code, 2 runs (180 atoms): 266 to 283 s each on one H200.", "HSE06 relaxations and searches for lower states under strain, in the DFT code (180 atoms): 246 s on one H100.", "DD-r²SCAN relaxation and search for lower states of the perfect supercell, in the DFT code (180 atoms): 55 s on one H200.", "DD-r²SCAN relaxation and search for lower states, in the DFT code, 3 runs (180 atoms): 51 to 74 s each on one H200.", "r²SCAN relaxation and search for lower states of the perfect supercell, in the DFT code (180 atoms): 201 s on 16 vCPUs (AMD EPYC).", "r²SCAN relaxation and search for lower states, in the DFT code, 3 runs (180 atoms): 265 to 630 s each on 16 vCPUs (AMD EPYC, Intel Xeon)."]}